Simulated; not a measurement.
{"formula": "Fr2KLaF6", "space_group": "Fm-3m", "property": "effective masses", "method": {"name": "r²SCAN without spin–orbit coupling or phonons, as the bare bands' conductivity masses, averaged over each edge's carriers at 300 K", "program": "The DFT code and BoltzTraP2 26.3.1"}, "notes": ["The distance to the next band is the least at one k-point, among the states within 0.1 eV of the edge.", "Spin–orbit coupling on its heavy atoms can change the masses markedly.", "The remaining notes are on the crystal's structure and ground state.", "Nearly all the compounds of Fr from which the hull is built are copies of like elements' compounds, so a missing competing phase is likelier than usual.", "The gap of a halide in r²SCAN is typically 25 to 35% too narrow, by our tests."], "caution": "Some of these results are doubtful; see the notes after them.", "values": {"electron_mass_mₑ": 0.44, "electron_density_of_states_mass_mₑ": 0.43, "effective_density_of_conduction_states_at_300_K_per_cm3": 7.2e+18, "conduction_bottom_at": "Γ", "distance_to_the_next_conduction_band_eV": 1.0, "hole_mass_mₑ": 4.1, "hole_density_of_states_mass_mₑ": 24, "effective_density_of_valence_states_at_300_K_per_cm3": 2.9e+21, "valence_top_at": "X", "distance_to_the_next_valence_band_eV": 0.0}, "structure": {"cell": {"a": 9.76}, "sites": [["Fr", "8c", 0.25, 0.25, 0.25], ["K", "4a", 0, 0, 0], ["La", "4b", 0.5, 0.5, 0.5], ["F", "24e", 0.2627, 0, 0]], "relaxed_in": "r²SCAN", "starting_structure": "a guess, made by putting other elements into another crystal's structure, with its cell estimated from like compounds, by learned potentials and a fit to DFT's volumes"}, "ground_state": {"method": "r²SCAN", "program": "dft", "energy_above_hull_meV_per_atom": 15, "magnetic_order": "none"}, "notes_on_the_results": {"notes": ["With spin–orbit coupling the valence top is at Γ, so the holes' masses may differ from these."], "on_the_method": {"known_error": "We have no test on bands as narrow as its holes', whose masses depend strongly on the functional, and whose real carriers often hop as small polarons, while in our tests the electrons' masses of 12 semiconductors were 8% off HSE06's."}}, "run_times": {"this_property": ["r²SCAN single point with band energies, 3 runs (10 atoms, 4×4×4 k-mesh): from 10 s (bands at 10 k-points) to 28 s (bands at 92 k-points) on 4 vCPUs (Intel Xeon), summing to 50 s.", "r²SCAN single point with band energies, 3 runs (10 atoms, 4×4×4 k-mesh): from 7 s (bands at 247 k-points) to 23 s (bands at 320 k-points) on 16 vCPUs, summing to 53 s.", "BoltzTraP2, band interpolation and Boltzmann transport (10 atoms, 10 bands, 329 irreducible k-points): 10 s on 4 vCPUs (AMD EPYC).", "Together these used 18 vCPU-minutes."]}}